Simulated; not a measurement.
{"formula": "BaGaO(BO3)", "space_group": "Pccn", "property": "effective masses", "method": {"name": "r²SCAN without spin–orbit coupling or phonons, as the bare bands' conductivity masses, averaged over each edge's carriers at 300 K", "program": "The DFT code and BoltzTraP2 26.3.1", "known_error": "We have no test on bands as narrow as its holes', whose masses depend strongly on the functional, and whose real carriers often hop as small polarons, while in our tests the electrons' masses of 12 semiconductors were 8% off HSE06's."}, "notes": ["A carrier's mass is the harmonic mean over directions.", "The distance to the next band is the least at one k-point, among the states within 0.1 eV of the edge.", "A density-of-states mass gives the effective density of states at 300 K, and can lie under the conductivity mass where a band isn't parabolic.", "Values are capped at 50 mₑ. A heavier mass is only rough, and the interpolation's noise can make it far too light.", "The remaining notes are on the crystal's structure and ground state.", "The gap in r²SCAN is typically 20 to 30% too narrow, by our tests."], "values": {"electron_mass_mₑ": 0.53, "electron_masses_by_direction_mₑ": {"along c": 0.49, "along b": 0.53, "along a": 0.56}, "electron_density_of_states_mass_mₑ": 0.52, "effective_density_of_conduction_states_at_300_K_per_cm3": 9.4e+18, "conduction_bottom_at": "Γ", "distance_to_the_next_conduction_band_eV": 0.41, "hole_mass_mₑ": 10, "hole_masses_by_direction_mₑ": {"along c": 5.8, "along a": 9.3, "along b": "over 50"}, "hole_density_of_states_mass_mₑ": 8.5, "effective_density_of_valence_states_at_300_K_per_cm3": 6.2e+20, "valence_top_at": "Γ", "distance_to_the_next_valence_band_eV": 0.0}, "structure": {"cell": {"a": 9.36, "b": 15.805, "c": 5.94}, "sites": [["Ba", "8e", 0.1146, 0.1458, 0.1218], ["Ga", "8e", 0.2439, 0.5559, 0.1266], ["B", "8e", 0.0266, 0.6435, 0.8698], ["O", "8e", 0.0848, 0.6211, 0.0764], ["O", "8e", 0.0968, 0.6237, 0.6712], ["O", "8e", 0.1014, 0.1847, 0.6359], ["O", "8e", 0.2238, 0.0105, 0.8779]], "relaxed_in": "r²SCAN", "starting_structure": "a guess, made by putting other elements into another crystal's structure, and relaxing or resizing it with learned potentials"}, "ground_state": {"method": "r²SCAN", "program": "dft", "energy_above_hull_meV_per_atom": 2, "magnetic_order": "none"}, "notes_on_the_results": {"notes": ["Holes, whose edge lies at Γ: 5.76 mₑ along c, 9.34 along a and 85 along b, with a harmonic mean of 10.3. Their density-of-states mass, with all bands and valleys, is 8.46 mₑ. Two bands meet at the edge, to within 5 meV."]}, "run_times": {"this_property": ["r²SCAN single point with band energies, 7 runs (56 atoms, 12 k-points): from 14 s (bands at 1 k-point) to 2.5 min (bands at 320 k-points) on 16 vCPUs (AMD EPYC), summing to 8.4 min.", "BoltzTraP2, band interpolation and Boltzmann transport (56 atoms, 16 bands, 258 irreducible k-points): 6 s on 4 vCPUs (AMD EPYC).", "Together these used 2.3 vCPU-hours."]}}